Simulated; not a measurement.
{"material": "R-3c IrF₃(10-14) on P3₁21 Te(10-10)", "family": "junctions of semiconductors and insulators", "design": {"substrate": "Te", "film": "IrF3", "fit": 1}, "method": "One abrupt interface between two stoichiometric slabs in vacuum, at 0 K, with the film strained to the substrate. Indices are on the axes of each space group's standard setting. Each crystal was relaxed beforehand in r²SCAN+rVV10 in VASP. The learned potential PET-MAD ranked its faces and endings, and with D3 chose the arrangement, and but for magnetic metals and some other magnets set the film's thinning and inner displacements and each slab's far face, which DFT holds as they are. r²SCAN+rVV10 in our DFT code (PAW, 480 eV, dipole correction) relaxed up to 6 Å on each side of the interface, and the same atoms of each slab alone, for up to three pairs of endings. The values are those of the pair with the highest work of separation less the cost of its two cuts, which is the potential's less what the bare slabs gain in DFT. Band edges are those of the unstrained bulk crystals in HSE06, plus any spin–orbit shift from r²SCAN in VASP, lined up by the atoms' potentials in each slab's middle, and followed to the interface along any field there.", "check_against_measurements": {"summary": "The valence offsets were compared with published measurements on 103 pairs, whatever face was measured, and the conduction offsets on 40, many of them derived from measured gaps. They were 0.91 and 0.93 eV off (root mean square). Half of the valence offsets were within 0.38 eV, but 19 missed by over 1 eV, and the worst by 3.9 eV. Sorted afterwards, those with a face that is said to be made neutral by a partly filled plane, or with a warning of a field, did no better than predicting no change, and those with a gap of over 6 eV were about 1.2 eV off. The work and the dipole are unchecked. About a fifth of the library was added after this comparison: most of its magnets, ordered alloys and semimetals, every crystal of over 24 atoms, and those with Pr, Nd or a noble gas.", "properties": {"valence offset": {"bar": "missed, with a mean error in a change of 0.92 eV, against a bar of 0.35 and 1.76 for predicting no change", "least_change_taken_as_resolved": "0.95 eV"}, "conduction offset": {"bar": "missed, with a mean error in a change of 0.70 eV, against a bar of 0.35 and 1.42 for predicting no change", "least_change_taken_as_resolved": "0.95 eV"}}}, "known_limit": "Our DFT code often warns that a k-mesh, which is shifted off Γ, lacks the crystal's symmetry. For 107 bulk crystals with that warning, the HSE06 gaps were within 0.1 eV of VASP's. Its effect on the slabs is untested.", "warnings": ["Nothing tests how far the two crystals would react in time, or whether this interface could be grown. Other faces, endings or oxygen contents can give very different values."], "caution": "Some of these results are doubtful; see the notes after them.", "substrate": {"formula": "Te", "space_group": "P3_121", "lattice_lengths_A": [4.467, 4.467, 5.95], "face": "(10-10)", "cells_in_the_ending": 1, "outer_planes_before_relaxing": "Te, Te at 1.0 Å, Te at 2.1 Å", "hse06_gap_eV": 0.41, "r2scan_rvv10_gap_without_spin_orbit_coupling_eV": 0.34, "spin_orbit_coupling_included": true, "bare_ionisation_energy_eV": 4.7, "bare_electron_affinity_eV": 4.29}, "film": {"formula": "IrF3", "space_group": "R-3c", "lattice_lengths_A": [4.888, 4.888, 13.604], "face": "(10-14)", "cells_in_the_ending": 1, "outer_planes_before_relaxing": "F₂, Ir₂F₂ at 0.9 Å, F₂ at 1.7 Å, F₂ at 2.7 Å", "on_the_relaxed_bare_face": "each element's outermost atom lies at a depth of 0.0 Å for F and 1.3 Å for Ir", "note": "The lattice lengths are the unstrained crystal's, and the bare levels the strained film's.", "hse06_gap_eV": 3.23, "r2scan_rvv10_gap_without_spin_orbit_coupling_eV": 1.74, "spin_orbit_coupling_included": true, "bare_ionisation_energy_eV": 7.98, "bare_electron_affinity_eV": 4.75}, "fit": "3 cells of IrF₃(10-14) on 4 of Te(10-10), with [3-2-1-1] along [1-210], in 106.3 Å² and 240 atoms; the film is strained by +3.2% and −3.0% in the plane and −0.6% along its normal", "values": {"valence_offset_eV": -0.84, "conduction_offset_eV": 1.98, "work_of_separation_J_per_m2": 2.15, "shortest_distance_across_A": 2.46, "interface_dipole_eV": 2.44, "alignment": "straddling (type I), with the lower conduction edge in Te and the higher valence edge in Te"}, "standard_errors": {}, "definitions": {"valence_offset_eV": "The film's valence edge less the substrate's.", "conduction_offset_eV": "The film's conduction edge less the substrate's.", "work_of_separation_J_per_m2": "The energy to part the interface into two relaxed slabs, with the film still strained.", "shortest_distance_across_A": "The shortest distance between an atom of the substrate and one of the film.", "interface_dipole_eV": "How far joining raises the film's levels against the substrate's, from where a common vacuum level puts them."}, "search": ["the learned potential PET-MAD, with D3's dispersion, relaxed 96 placings of 3 pairs of endings, and has a work of separation of 2.08 J/m² for this one", "Te ends, before relaxing and in one cell of its face, in Te, Te at 1.0 Å, Te at 2.1 Å", "IrF₃ ends, before relaxing and in one cell of its face, in F₂, Ir₂F₂ at 0.9 Å, F₂ at 1.7 Å, F₂ at 2.7 Å"], "other_endings": ["in the same DFT with IrF₃ ending in F₂, Ir₂F₂ at 1.8 Å, F₂ at 2.7 Å, which ranks 0.91 J/m² behind: valence offset −0.76 eV, conduction offset +2.06 eV, dipole +2.74 eV and work of separation 1.28 J/m², with a bare ionisation energy of 8.20 eV for IrF₃ and Ir–Te nearest across (its joined cell's furthest atom, of F, moved 2.89 Å; less sure, for a field in a slab, next to no gap in the joined cell, states deep in a bare slab's gap, a rearranged joined cell, a rearranged bare slab and the start of a reaction or of mixing)", "in the same DFT with IrF₃ ending in F, F at 0.9 Å, Ir₂F₂ at 1.8 Å, F₂ at 2.7 Å (the cut goes through a plane of F₂, and leaves it partly filled, with F), which ranks 0.94 J/m² behind: valence offset −0.71 eV, conduction offset +2.11 eV, dipole +3.25 eV and work of separation 1.31 J/m², with a bare ionisation energy of 8.67 eV for IrF₃ and Ir–Te nearest across (its joined cell's furthest atom, of F, moved 2.81 Å; less sure, for a field in a slab, next to no gap in the joined cell, states deep in a bare slab's gap, a rearranged joined cell and a rearranged bare slab)"], "bonding": "shortest distance across 2.46 Å (Ir–Te, the film's atom first); contacts within 1.17 times their covalent radii and 0.7 Å of both atoms' shortest: Ir–Te 5.6 per nm² at 2.46–2.52 Å", "structure": {"cell_A": [[8.933, 0.0, 0.0], [0.0, 11.901, 0.0], [0.0, 0.0, 56.0]], "symbols": "Te Te Te Te Te Te Te Te Te Te Te Te Te Te Te Te Te Te Te Te Te Te Te Te Te Te Te Te Te Te Te Te Te Te Te Te Te Te Te Te Te Te Te Te Te Te Te Te Te Te Te Te Te Te Te Te Te Te Te Te Te Te Te Te Te Te Te Te Te Te Te Te F F Ir Ir F F F F F F Ir Ir F F F F F F Ir Ir F F F F F F Ir Ir F F F F F F Ir Ir F F F F F F Ir Ir F F F F F F Ir Ir F F F F F F Ir Ir F F F F F F Ir Ir F F F F F F Ir Ir F F F F F F Ir Ir F F F F F F Ir Ir F F F F F F Ir Ir F F F F F F Ir Ir F F F F F F Ir Ir F F F F F F Ir Ir F F F F F F Ir Ir F F F F F F Ir Ir F F F F F F Ir Ir F F F F F F Ir Ir F F F F F F Ir Ir F F F F", "substrate_atoms": 72, "positions_from_the_learned_potential_A": [[2.75, 11.79, 7.36], [1.07, 1.9, 8.27], [2.82, 3.88, 9.38], [0.57, 11.89, 11.28], [3.28, 1.98, 12.29], [0.59, 3.97, 13.32], [2.83, 0.0, 15.14], [1.05, 1.98, 16.16], [2.83, 3.97, 17.19], [0.59, 0.0, 19.0], [3.28, 1.98, 20.03], [0.59, 3.97, 21.06], [2.83, 0.0, 22.87], [1.05, 1.98, 23.9], [2.77, 3.96, 24.89], [0.53, 10.46, 27.56], [3.07, 1.5, 27.59], [0.17, 3.19, 29.23], [2.75, 5.84, 7.36], [1.07, 7.85, 8.27], [2.82, 9.83, 9.38], [0.57, 5.94, 11.28], [3.28, 7.93, 12.29], [0.59, 9.92, 13.32], [2.83, 5.95, 15.14], [1.05, 7.93, 16.16], [2.83, 9.92, 17.19], [0.59, 5.95, 19.0], [3.28, 7.93, 20.03], [0.59, 9.92, 21.06], [2.83, 5.95, 22.87], [1.05, 7.93, 23.9], [2.91, 9.92, 24.93], [8.93, 5.54, 27.7], [1.58, 7.26, 29.26], [7.22, 10.69, 29.2], [7.22, 11.79, 7.36], [5.54, 1.9, 8.27], [7.28, 3.88, 9.38], [5.04, 11.89, 11.28], [7.75, 1.98, 12.29], [5.06, 3.97, 13.32], [7.29, 0.0, 15.14], [5.52, 1.98, 16.16], [7.29, 3.97, 17.19], [5.06, 0.0, 19.0], [7.75, 1.98, 20.03], [5.06, 3.97, 21.06], [7.29, 0.0, 22.87], [5.52, 1.98, 23.9], [7.15, 4.02, 24.94], [5.16, 11.43, 26.42], [6.99, 1.97, 27.79], [4.78, 3.18, 29.15], [7.22, 5.84, 7.36], [5.54, 7.85, 8.27], [7.28, 9.83, 9.38], [5.04, 5.94, 11.28], [7.75, 7.93, 12.29], [5.06, 9.92, 13.32], [7.29, 5.95, 15.14], [5.52, 7.93, 16.16], [7.29, 9.92, 17.19], [5.06, 5.95, 19.0], [7.75, 7.93, 20.03], [5.06, 9.92, 21.06], [7.29, 5.95, 22.87], [5.52, 7.93, 23.9], [7.24, 9.93, 24.99], [3.79, 7.05, 27.53], [6.04, 7.65, 29.1], [2.89, 11.05, 29.17], [5.06, 0.48, 48.6], [0.66, 0.57, 48.64], [0.73, 11.03, 47.4], [6.69, 9.03, 47.4], [2.72, 11.24, 47.49], [7.65, 10.79, 47.5], [5.04, 9.87, 46.49], [6.94, 1.29, 46.46], [0.43, 11.78, 45.58], [4.4, 0.65, 45.59], [4.81, 10.76, 44.71], [7.79, 0.83, 44.71], [6.8, 11.01, 44.7], [8.78, 2.57, 44.75], [6.23, 1.75, 43.84], [5.2, 9.0, 43.83], [4.63, 11.63, 42.89], [8.61, 0.43, 42.9], [0.07, 10.56, 42.05], [6.02, 8.58, 42.05], [8.01, 2.88, 42.04], [7.01, 10.31, 42.05], [4.44, 9.5, 41.2], [6.41, 0.86, 41.19], [8.83, 11.45, 40.25], [3.88, 0.26, 40.27], [4.27, 10.39, 39.41], [7.25, 0.47, 39.41], [6.26, 10.64, 39.41], [8.24, 2.2, 39.42], [5.67, 1.39, 38.57], [4.66, 8.62, 38.56], [4.1, 11.28, 37.62], [8.09, 0.08, 37.63], [8.47, 10.21, 36.78], [5.5, 8.23, 36.78], [7.48, 2.53, 36.77], [6.49, 9.96, 36.78], [0.94, 1.21, 35.94], [5.88, 0.51, 35.92], [8.28, 11.13, 35.0], [3.35, 11.79, 35.0], [3.71, 10.02, 34.13], [6.69, 0.11, 34.13], [5.69, 10.28, 34.16], [7.69, 1.84, 34.11], [5.14, 0.99, 33.19], [1.11, 0.35, 33.21], [3.49, 10.91, 32.33], [7.52, 11.61, 32.34], [4.9, 1.92, 31.33], [1.93, 11.79, 31.34], [6.91, 2.12, 31.35], [5.87, 9.61, 31.65], [0.45, 0.78, 30.39], [5.14, 0.23, 30.34], [8.04, 8.42, 48.6], [3.64, 8.5, 48.64], [3.71, 7.07, 47.4], [0.74, 5.07, 47.4], [5.7, 7.28, 47.49], [1.7, 6.82, 47.5], [8.02, 5.91, 46.49], [0.98, 9.22, 46.46], [3.41, 7.81, 45.58], [7.38, 8.58, 45.59], [7.79, 6.8, 44.71], [1.84, 8.77, 44.71], [0.84, 7.04, 44.7], [2.82, 10.51, 44.75], [0.27, 9.68, 43.84], [8.17, 5.03, 43.83], [7.6, 7.66, 42.89], [2.66, 8.36, 42.9], [3.05, 6.59, 42.05], [0.07, 4.61, 42.05], [2.05, 10.81, 42.04], [1.06, 6.34, 42.05], [7.42, 5.53, 41.2], [0.45, 8.79, 41.19], [2.88, 7.48, 40.25], [6.86, 8.19, 40.27], [7.25, 6.42, 39.41], [1.29, 8.4, 39.41], [0.3, 6.67, 39.41], [2.28, 10.13, 39.42], [8.65, 9.32, 38.57], [7.64, 4.65, 38.56], [7.08, 7.31, 37.62], [2.13, 8.01, 37.63], [2.52, 6.24, 36.78], [8.48, 4.26, 36.78], [1.53, 10.46, 36.77], [0.53, 5.99, 36.78], [3.92, 9.15, 35.94], [8.86, 8.44, 35.92], [2.35, 7.1, 34.98], [6.33, 7.82, 35.0], [6.69, 6.04, 34.12], [0.76, 8.01, 34.15], [8.68, 6.29, 34.12], [1.73, 9.75, 34.13], [8.15, 8.95, 33.33], [4.08, 8.25, 33.25], [6.49, 6.91, 32.3], [1.6, 7.6, 32.36], [7.86, 9.83, 31.45], [4.95, 7.87, 31.39], [0.91, 10.06, 31.36], [0.0, 5.58, 31.45], [3.43, 8.8, 30.53], [8.21, 8.09, 30.58], [2.08, 4.45, 48.6], [6.62, 4.54, 48.64], [6.69, 3.1, 47.4], [3.71, 1.1, 47.4], [8.68, 3.31, 47.49], [4.68, 2.86, 47.5], [2.06, 1.94, 46.49], [3.96, 5.25, 46.46], [6.39, 3.85, 45.58], [1.43, 4.61, 45.59], [1.83, 2.83, 44.71], [4.82, 4.8, 44.71], [3.82, 3.07, 44.7], [5.8, 6.54, 44.75], [3.25, 5.71, 43.84], [2.22, 1.07, 43.83], [1.65, 3.69, 42.89], [5.64, 4.4, 42.9], [6.02, 2.63, 42.05], [3.05, 0.64, 42.05], [5.03, 6.85, 42.04], [4.04, 2.37, 42.05], [1.47, 1.56, 41.2], [3.43, 4.82, 41.19], [5.85, 3.52, 40.25], [0.91, 4.22, 40.27], [1.29, 2.45, 39.41], [4.27, 4.44, 39.41], [3.28, 2.7, 39.41], [5.26, 6.17, 39.42], [2.69, 5.36, 38.57], [1.68, 0.68, 38.56], [1.12, 3.34, 37.62], [5.11, 4.05, 37.63], [5.5, 2.28, 36.78], [2.52, 0.29, 36.78], [4.51, 6.5, 36.77], [3.51, 2.02, 36.78], [6.9, 5.18, 35.94], [2.91, 4.47, 35.92], [5.32, 3.16, 34.99], [0.38, 3.86, 35.0], [0.75, 2.08, 34.13], [3.73, 4.05, 34.12], [2.74, 2.32, 34.1], [4.71, 5.79, 34.11], [2.21, 4.93, 33.18], [7.07, 4.31, 33.19], [0.58, 2.96, 32.33], [4.57, 3.66, 32.34], [1.99, 5.9, 31.32], [7.96, 3.83, 31.36], [3.99, 6.12, 31.24], [2.9, 1.65, 31.36], [6.49, 4.68, 30.36], [2.38, 4.26, 30.27]], "relaxed_positions_A": [[2.75, 11.79, 7.36], [1.07, 1.9, 8.27], [2.82, 3.88, 9.38], [0.57, 11.89, 11.28], [3.28, 1.98, 12.29], [0.59, 3.97, 13.32], [2.83, 0.0, 15.14], [1.05, 1.98, 16.16], [2.83, 3.97, 17.19], [0.59, 0.0, 19.0], [3.28, 1.98, 20.03], [0.59, 3.97, 21.06], [2.83, 0.0, 22.87], [1.05, 1.98, 23.9], [2.78, 3.97, 24.87], [0.58, 10.47, 27.57], [3.13, 1.49, 27.63], [0.23, 3.19, 29.27], [2.75, 5.84, 7.36], [1.07, 7.85, 8.27], [2.82, 9.83, 9.38], [0.57, 5.94, 11.28], [3.28, 7.93, 12.29], [0.59, 9.92, 13.32], [2.83, 5.95, 15.14], [1.05, 7.93, 16.16], [2.83, 9.92, 17.19], [0.59, 5.95, 19.0], [3.28, 7.93, 20.03], [0.59, 9.92, 21.06], [2.83, 5.95, 22.87], [1.05, 7.93, 23.9], [2.89, 9.91, 24.91], [9.05, 5.56, 27.72], [1.64, 7.29, 29.3], [7.23, 10.64, 29.21], [7.22, 11.79, 7.36], [5.54, 1.9, 8.27], [7.28, 3.88, 9.38], [5.04, 11.89, 11.28], [7.75, 1.98, 12.29], [5.06, 3.97, 13.32], [7.29, 0.0, 15.14], [5.52, 1.98, 16.16], [7.29, 3.97, 17.19], [5.06, 0.0, 19.0], [7.75, 1.98, 20.03], [5.06, 3.97, 21.06], [7.29, 0.0, 22.87], [5.52, 1.98, 23.9], [7.16, 4.03, 24.94], [5.17, 11.48, 26.42], [7.01, 2.0, 27.89], [4.81, 3.24, 29.21], [7.22, 5.84, 7.36], [5.54, 7.85, 8.27], [7.28, 9.83, 9.38], [5.04, 5.94, 11.28], [7.75, 7.93, 12.29], [5.06, 9.92, 13.32], [7.29, 5.95, 15.14], [5.52, 7.93, 16.16], [7.29, 9.92, 17.19], [5.06, 5.95, 19.0], [7.75, 7.93, 20.03], [5.06, 9.92, 21.06], [7.29, 5.95, 22.87], [5.52, 7.93, 23.9], [7.21, 9.92, 25.02], [3.88, 7.1, 27.57], [6.12, 7.6, 29.17], [2.95, 11.05, 29.21], [5.01, 0.44, 48.57], [0.61, 0.53, 48.62], [0.68, 10.99, 47.38], [6.64, 9.0, 47.38], [2.67, 11.2, 47.47], [7.6, 10.75, 47.48], [4.99, 9.83, 46.46], [6.89, 1.25, 46.43], [0.38, 11.74, 45.55], [4.35, 0.61, 45.57], [4.76, 10.72, 44.69], [7.74, 0.79, 44.68], [6.75, 10.97, 44.67], [8.73, 2.53, 44.72], [6.18, 1.71, 43.82], [5.14, 8.96, 43.81], [4.58, 11.59, 42.86], [8.56, 0.39, 42.88], [0.02, 10.52, 42.02], [5.97, 8.54, 42.02], [7.96, 2.84, 42.02], [6.96, 10.27, 42.03], [4.39, 9.46, 41.18], [6.36, 0.82, 41.17], [8.78, 11.41, 40.23], [3.83, 0.22, 40.24], [4.22, 10.35, 39.39], [7.2, 0.43, 39.39], [6.21, 10.6, 39.38], [8.19, 2.16, 39.39], [5.62, 1.35, 38.55], [4.61, 8.58, 38.53], [4.05, 11.24, 37.59], [8.04, 0.04, 37.61], [8.42, 10.17, 36.75], [5.45, 8.19, 36.75], [7.43, 2.49, 36.75], [6.44, 9.92, 36.76], [0.89, 1.17, 35.91], [5.83, 0.47, 35.9], [8.24, 11.1, 34.98], [3.31, 11.77, 34.98], [3.69, 10.0, 34.12], [6.67, 0.1, 34.11], [5.68, 10.27, 34.17], [7.68, 1.83, 34.09], [5.11, 1.01, 33.19], [1.13, 0.33, 33.21], [3.51, 10.93, 32.34], [7.54, 11.64, 32.34], [4.91, 1.96, 31.33], [1.96, 11.79, 31.34], [6.92, 2.14, 31.41], [5.89, 9.62, 31.69], [0.44, 0.76, 30.43], [5.14, 0.24, 30.39], [7.98, 8.38, 48.57], [3.59, 8.46, 48.62], [3.66, 7.03, 47.38], [0.68, 5.03, 47.38], [5.65, 7.24, 47.47], [1.65, 6.79, 47.48], [7.96, 5.87, 46.46], [0.93, 9.18, 46.43], [3.36, 7.77, 45.55], [7.33, 8.54, 45.57], [7.73, 6.76, 44.69], [1.79, 8.73, 44.68], [0.79, 7.0, 44.67], [2.77, 10.47, 44.72], [0.22, 9.64, 43.82], [8.12, 4.99, 43.81], [7.55, 7.62, 42.86], [2.61, 8.33, 42.88], [2.99, 6.56, 42.02], [0.02, 4.57, 42.02], [2.0, 10.77, 42.02], [1.01, 6.3, 42.03], [7.37, 5.49, 41.18], [0.4, 8.75, 41.17], [2.82, 7.45, 40.23], [6.81, 8.15, 40.24], [7.2, 6.38, 39.39], [1.24, 8.36, 39.39], [0.25, 6.63, 39.38], [2.23, 10.09, 39.39], [8.6, 9.28, 38.55], [7.58, 4.61, 38.53], [7.03, 7.27, 37.59], [2.08, 7.98, 37.61], [2.47, 6.21, 36.75], [8.42, 4.22, 36.75], [1.48, 10.42, 36.75], [0.48, 5.95, 36.76], [3.87, 9.11, 35.91], [8.81, 8.4, 35.9], [2.32, 7.07, 34.96], [6.29, 7.79, 34.98], [6.68, 6.02, 34.11], [0.74, 8.0, 34.14], [8.67, 6.27, 34.13], [1.71, 9.74, 34.11], [8.12, 8.96, 33.34], [4.1, 8.23, 33.25], [6.53, 6.92, 32.32], [1.63, 7.62, 32.38], [7.88, 9.85, 31.46], [4.99, 7.87, 31.4], [0.94, 10.06, 31.41], [0.03, 5.59, 31.51], [3.44, 8.78, 30.58], [8.24, 8.08, 30.66], [2.03, 4.41, 48.57], [6.57, 4.5, 48.62], [6.63, 3.06, 47.38], [3.66, 1.06, 47.38], [8.62, 3.27, 47.47], [4.62, 2.82, 47.48], [2.01, 1.9, 46.46], [3.91, 5.21, 46.43], [6.34, 3.81, 45.55], [1.37, 4.57, 45.57], [1.78, 2.79, 44.69], [4.76, 4.76, 44.68], [3.77, 3.03, 44.67], [5.75, 6.5, 44.72], [3.2, 5.68, 43.82], [2.17, 1.03, 43.81], [1.6, 3.65, 42.86], [5.58, 4.36, 42.88], [5.97, 2.59, 42.02], [2.99, 0.6, 42.02], [4.98, 6.81, 42.02], [3.98, 2.34, 42.03], [1.41, 1.53, 41.18], [3.38, 4.79, 41.17], [5.8, 3.48, 40.23], [0.86, 4.18, 40.24], [1.24, 2.41, 39.39], [4.22, 4.4, 39.39], [3.23, 2.67, 39.38], [5.21, 6.13, 39.39], [2.64, 5.32, 38.55], [1.63, 0.64, 38.53], [1.07, 3.3, 37.59], [5.06, 4.01, 37.61], [5.45, 2.24, 36.75], [2.47, 0.25, 36.75], [4.45, 6.46, 36.75], [3.46, 1.99, 36.76], [6.84, 5.14, 35.91], [2.85, 4.43, 35.9], [5.28, 3.13, 34.97], [0.35, 3.83, 34.98], [0.74, 2.06, 34.12], [3.71, 4.05, 34.11], [2.72, 2.31, 34.11], [4.7, 5.78, 34.09], [2.19, 4.96, 33.2], [7.09, 4.29, 33.2], [0.62, 2.98, 32.34], [4.61, 3.68, 32.35], [2.02, 5.92, 31.34], [8.0, 3.84, 31.36], [4.01, 6.12, 31.3], [2.92, 1.65, 31.41], [6.49, 4.7, 30.4], [2.4, 4.25, 30.34]], "largest_force_eV_per_A": 0.017}, "notes_on_the_results": {"warnings": ["Alone, the slab of IrF₃ has states deep in its gap, as a face that isn't fully reconstructed does. Its bare levels, the dipole and the work may therefore be far from a real surface's, and so may the line-up where the crystals hardly bond.", "The joined cell has rearranged, moving an atom of Te in Te by 2.4 Å, and another search could end elsewhere."]}, "run_times": ["structure search with the learned potential PET-MAD and D3 (240 atoms): 1,195 s on 16 vCPUs (AMD EPYC).", "r²SCAN+rVV10 potentials and edges of a bulk crystal in our DFT code, 2 runs (3 to 8 atoms): 4 to 5 s each on 16 vCPUs (AMD EPYC).", "HSE06 band edges of a bulk crystal in our DFT code, 2 runs (3 to 8 atoms): 7 to 9 s each on 16 vCPUs (AMD EPYC).", "r²SCAN+rVV10 relaxation of a slab in our DFT code, 7 runs (72 to 240 atoms): 82 to 3,377 s each on 16 vCPUs (AMD EPYC, Intel Xeon).", "r²SCAN+rVV10 single point of a slab in our DFT code, 3 runs (240 atoms): 307 to 404 s each on 60 vCPUs (Intel Xeon).", "r²SCAN+rVV10 single point of a slab in our DFT code, 4 runs (72 to 168 atoms): 116 to 657 s each on 16 vCPUs (Intel Xeon)."]}